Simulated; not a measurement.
{"series": "Selective deposition: Hf(MeCp)₂Me(OMe) [methoxo(methyl)bis(methylcyclopentadienyl)hafnium] on a layer of each inhibitor on bare Cu(111)", "what_changes": "the inhibitor", "about": "These values are gathered from the members' own records, and the series may have further members that aren't given here. A pair of members is compared in the methods that have both. The methods disagree on it if two put it in opposite orders, each by more than any stated margin, and it's otherwise too close to tell if one is within that margin. Signs are counted likewise. A percentage is null where the mean size is within the margin. Agreement between methods doesn't show that they're right.", "quantities": [{"quantity": "the whole precursor's adsorption energy on the full layer, in eV", "methods_and_checks": ["Plane-wave PAW DFT on slabs in the DFT code. Learned potentials proposed the structures, r²SCAN+rVV10 converged them, and any other method is a single point on those. Energies have no zero-point terms. Each member has the fastest of its searched reactions, by transition-state theory at 250 °C and 10 Pa, so the sort can change along the series. A product can fall back until its by-product leaves, or until a further step uses it up, which is assumed to take a second. An H atom that splits off an arriving molecule on a metal is assumed not to return. The layer is one packing in a small periodic cell, on an ideal slab, and a missing molecule repeats in every cell. A real layer has a range of gaps, and boundaries and dirt, and can spread aside to make room. A co-reactant can also change it, as by hydrolysing a silane's remaining ligands. So these numbers don't say whether a real film grows. No barrier in a layer has been checked against a measurement. Forty cases on layers were searched again, from another seed and with twice the effort. In r²SCAN+rVV10, 76 bound states moved by 0.06 eV on average (5% of the binding), and three were lower by 0.2 to 0.9 eV. 126 reactions' tops moved by 0.15 eV (13% of their mean distance from the gas's level): 12 were lower by 0.2 to 1.3 eV, and 14 higher by 0.2 to 1.0. So the fastest rate at 250 °C moved over a hundredfold on 17 of 75 faces. Both searches share their potentials and their rules for sites, and can miss the same path. These are calculated steps on ideal slabs, and no forecast of whether or where a film grows, even where the methods agree. A rule that we built on such steps called 22 of 50 published cases of selective deposition rightly (44%), where always saying “no selectivity” gets 25."], "members": [{"member": "AcOH [acetic acid]", "r²SCAN+rVV10": -0.6, "rev-vdW-DF2": -0.52, "optB88-vdW": -0.8}, {"member": "EtOH [ethanol]", "r²SCAN+rVV10": -0.64, "rev-vdW-DF2": -0.55, "optB88-vdW": -0.84}]}, {"quantity": "the energy of the fastest reaction's top on the full layer, from the reactants, in eV"}, {"quantity": "the whole precursor's adsorption energy on the layer with one molecule missing, in eV", "methods_and_checks": ["Plane-wave PAW DFT on slabs in the DFT code. Learned potentials proposed the structures, r²SCAN+rVV10 converged them, and any other method is a single point on those. Energies have no zero-point terms. Each member has the fastest of its searched reactions, by transition-state theory at 250 °C and 10 Pa, so the sort can change along the series. A product can fall back until its by-product leaves, or until a further step uses it up, which is assumed to take a second. An H atom that splits off an arriving molecule on a metal is assumed not to return. The layer is one packing in a small periodic cell, on an ideal slab, and a missing molecule repeats in every cell. A real layer has a range of gaps, and boundaries and dirt, and can spread aside to make room. A co-reactant can also change it, as by hydrolysing a silane's remaining ligands. So these numbers don't say whether a real film grows. No barrier in a layer has been checked against a measurement. Forty cases on layers were searched again, from another seed and with twice the effort. In r²SCAN+rVV10, 76 bound states moved by 0.06 eV on average (5% of the binding), and three were lower by 0.2 to 0.9 eV. 126 reactions' tops moved by 0.15 eV (13% of their mean distance from the gas's level): 12 were lower by 0.2 to 1.3 eV, and 14 higher by 0.2 to 1.0. So the fastest rate at 250 °C moved over a hundredfold on 17 of 75 faces. Both searches share their potentials and their rules for sites, and can miss the same path. These are calculated steps on ideal slabs, and no forecast of whether or where a film grows, even where the methods agree. A rule that we built on such steps called 22 of 50 published cases of selective deposition rightly (44%), where always saying “no selectivity” gets 25."], "members": [{"member": "AcOH [acetic acid]", "r²SCAN+rVV10": -0.77, "rev-vdW-DF2": -0.58, "optB88-vdW": -0.89}, {"member": "EtOH [ethanol]", "r²SCAN+rVV10": -0.95, "rev-vdW-DF2": -0.78, "optB88-vdW": -1.17}]}, {"quantity": "the energy of the fastest reaction's top on the layer with one molecule missing, from the reactants, in eV"}]}